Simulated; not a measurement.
{"series": "A film of a monoclinic (P2₁/c) fluorite-type crystal (001), 8 cation planes thick, at the polar bulk's lattice, between Si-ended CoSi₂(001) electrodes", "what_changes": "the film", "about": "These values are gathered from the members' own records, and the series may have further members that aren't given here. A pair of members is compared in the methods that have both. The methods disagree on it if two put it in opposite orders, each by more than any stated margin, and it's otherwise too close to tell if one is within that margin. Signs are counted likewise. A percentage is null where the mean size is within the margin. Agreement between methods doesn't show that they're right.", "quantities": [{"quantity": "the mean of the two faces' electron barriers, with HSE06's band edges, in eV", "methods_and_checks": ["Each is a shorted, periodic stack at 0 K, relaxed in r²SCAN+rVV10 in VASP from one domain, with interfaces that the learned potential PET-MAD proposed. The other methods are single points on that structure. The electrodes are strained onto the film, by amounts and in cells that can differ between members. An alloy is one ordered arrangement. A stack with an electrode of pure Fe, Co or Ni has collinear spin, and any other has no spin, even if it's magnetic. A barrier is the distance from the Fermi level to the film's band edge, extrapolated to its outermost cations along the straight line of the electrostatic potential at its middle's atoms, whose slope is the field. In a polar (001) fluorite that line is fitted with a tail from each face, which falls to 31% a plane, so its field is the one that the middle would have without the faces' distortions. The values with HSE06's edges are r²SCAN+rVV10's, moved by HSE06's shift of the edge in the film's bulk, so for one bulk their changes are r²SCAN+rVV10's own. These ideal interfaces miss our marks against measured ones, which are rough, oxidised and full of defects. Our 52 barriers with HSE06's edges are a mean of 0.6 eV (28%) off, counting three that we couldn't calculate as wholly wrong, and their changes between electrodes 0.47 eV (94%), with 71% of signs right. In GaN the Fermi level always came out too near the valence band, by up to 1.2 eV. In our own tests, HSE06 in the whole stack differed from its edges alone by a mean of 0.15 eV, and by up to 0.7 (25%). An electrode twice as thick moved two stacks' barriers by up to 0.07 eV (3%), and Quantum ESPRESSO matched VASP's PBEsol barriers to a mean of 0.01 eV (under 1%). Faces of nearly the same energy can have very different barriers, and the search can miss a lower one. Between HfO₂, Hf₀.₅Zr₀.₅O₂ and ZrO₂ on one electrode, beyond the usual shift between those films, 30% of the barriers differed by over 0.25 eV (14% of their mean), and the worst by 2.5 eV, which can reverse the change on switching. So such a difference may come from the face that was found, and not from the film or electrode."], "members": [{"member": "HfO₂", "note": "Its cell has 26 Å², with an electrode strained by up to 6%.", "HSE06's edges on r²SCAN+rVV10's line-up": 1.25}, {"member": "Hf₀.₅Zr₀.₅O₂", "note": "Its cell has 26 Å², with an electrode strained by up to 5%.", "HSE06's edges on r²SCAN+rVV10's line-up": 1.16}, {"member": "ZrO₂", "note": "Its cell has 27 Å², with an electrode strained by up to 5%. The film is reconstructed at a face, which can move a barrier by several tenths of an eV.", "HSE06's edges on r²SCAN+rVV10's line-up": 1.07}]}, {"quantity": "the mean of the two faces' electron barriers, in eV", "methods_and_checks": ["Each is a shorted, periodic stack at 0 K, relaxed in r²SCAN+rVV10 in VASP from one domain, with interfaces that the learned potential PET-MAD proposed. The other methods are single points on that structure. The electrodes are strained onto the film, by amounts and in cells that can differ between members. An alloy is one ordered arrangement. A stack with an electrode of pure Fe, Co or Ni has collinear spin, and any other has no spin, even if it's magnetic. A barrier is the distance from the Fermi level to the film's band edge, extrapolated to its outermost cations along the straight line of the electrostatic potential at its middle's atoms, whose slope is the field. In a polar (001) fluorite that line is fitted with a tail from each face, which falls to 31% a plane, so its field is the one that the middle would have without the faces' distortions. These ideal interfaces miss our marks against measured ones, which are rough, oxidised and full of defects. Our 52 barriers with HSE06's edges are a mean of 0.6 eV (28%) off, counting three that we couldn't calculate as wholly wrong, and their changes between electrodes 0.47 eV (94%), with 71% of signs right. In GaN the Fermi level always came out too near the valence band, by up to 1.2 eV. In our own tests, HSE06 in the whole stack differed from its edges alone by a mean of 0.15 eV, and by up to 0.7 (25%). An electrode twice as thick moved two stacks' barriers by up to 0.07 eV (3%), and Quantum ESPRESSO matched VASP's PBEsol barriers to a mean of 0.01 eV (under 1%). Faces of nearly the same energy can have very different barriers, and the search can miss a lower one. Between HfO₂, Hf₀.₅Zr₀.₅O₂ and ZrO₂ on one electrode, beyond the usual shift between those films, 30% of the barriers differed by over 0.25 eV (14% of their mean), and the worst by 2.5 eV, which can reverse the change on switching. So such a difference may come from the face that was found, and not from the film or electrode."], "members": [{"member": "HfO₂", "note": "Its cell has 26 Å², with an electrode strained by up to 6%.", "r²SCAN+rVV10": 0.85, "PBEsol": 0.63, "LDA": 0.53, "RPBE": 0.76, "TASK": 1.29}, {"member": "Hf₀.₅Zr₀.₅O₂", "note": "Its cell has 26 Å², with an electrode strained by up to 5%.", "r²SCAN+rVV10": 0.76, "PBEsol": 0.57, "LDA": 0.49, "RPBE": 0.66, "TASK": 1.13}, {"member": "ZrO₂", "note": "Its cell has 27 Å², with an electrode strained by up to 5%. The film is reconstructed at a face, which can move a barrier by several tenths of an eV.", "r²SCAN+rVV10": 0.68, "PBEsol": 0.5, "LDA": 0.43, "RPBE": 0.59, "TASK": 1.04}], "agreement": {"margin": 0.05, "all methods": {"on_each_member's_sign": {"agree": 3, "disagree": 0}, "on_each_pair's_order": {"agree": 2, "disagree": 0, "too_close_to_tell": 1}}, "PBEsol against r²SCAN+rVV10": {"on_each_member's_sign": {"agree": 3, "disagree": 0}, "on_each_pair's_order": {"agree": 3, "disagree": 0}, "mean_difference": -0.197, "mean_absolute_difference_as_percent_of_the_mean_size": 25.8, "mean_absolute_difference_in_changes_between_members_as_percent_of_their_mean_size": 23.5}, "LDA against r²SCAN+rVV10": {"on_each_member's_sign": {"agree": 3, "disagree": 0}, "on_each_pair's_order": {"agree": 2, "disagree": 0, "too_close_to_tell": 1}, "mean_difference": -0.28, "mean_absolute_difference_as_percent_of_the_mean_size": 36.7, "mean_absolute_difference_in_changes_between_members_as_percent_of_their_mean_size": 41.2}, "RPBE against r²SCAN+rVV10": {"on_each_member's_sign": {"agree": 3, "disagree": 0}, "on_each_pair's_order": {"agree": 3, "disagree": 0}, "mean_difference": -0.0933, "mean_absolute_difference_as_percent_of_the_mean_size": 12.2, "mean_absolute_difference_in_changes_between_members_as_percent_of_their_mean_size": 5.9}, "TASK against r²SCAN+rVV10": {"on_each_member's_sign": {"agree": 3, "disagree": 0}, "on_each_pair's_order": {"agree": 3, "disagree": 0}, "mean_difference": 0.39, "mean_absolute_difference_as_percent_of_the_mean_size": 51.1, "mean_absolute_difference_in_changes_between_members_as_percent_of_their_mean_size": 47.1}}}, {"quantity": "the energy over the polar capacitor's, in meV per formula unit", "methods_and_checks": ["Each is a shorted, periodic stack at 0 K, relaxed in r²SCAN+rVV10 in VASP from one domain, with interfaces that the learned potential PET-MAD proposed. The other methods are single points on that structure. The electrodes are strained onto the film, by amounts and in cells that can differ between members. An alloy is one ordered arrangement. A stack with an electrode of pure Fe, Co or Ni has collinear spin, and any other has no spin, even if it's magnetic. These energies have no measured values to be checked against. Faces of nearly the same energy can have very different barriers, and the search can miss a lower one. Between HfO₂, Hf₀.₅Zr₀.₅O₂ and ZrO₂ on one electrode, beyond the usual shift between those films, 30% of the barriers differed by over 0.25 eV (14% of their mean), and the worst by 2.5 eV, which can reverse the change on switching. So such a difference may come from the face that was found, and not from the film or electrode."], "members": [{"member": "HfO₂", "note": "Its cell has 26 Å², with an electrode strained by up to 6%.", "r²SCAN+rVV10": -15.07, "PBEsol": -34.5, "LDA": -21.75, "RPBE": -75.56}, {"member": "Hf₀.₅Zr₀.₅O₂", "note": "Its cell has 26 Å², with an electrode strained by up to 5%.", "r²SCAN+rVV10": -13.82, "PBEsol": -30.07, "LDA": -19.34, "RPBE": -70.82}, {"member": "ZrO₂", "note": "Its cell has 27 Å², with an electrode strained by up to 5%. The film is reconstructed at a face, which can move a barrier by several tenths of an eV.", "r²SCAN+rVV10": -12.24, "PBEsol": -31.16, "LDA": -16.79, "RPBE": -75.06}], "agreement": {"margin": 3.0, "all methods": {"on_each_member's_sign": {"agree": 3, "disagree": 0}, "on_each_pair's_order": {"agree": 0, "disagree": 0, "too_close_to_tell": 3}}, "PBEsol against r²SCAN+rVV10": {"on_each_member's_sign": {"agree": 3, "disagree": 0}, "on_each_pair's_order": {"agree": 0, "disagree": 0, "too_close_to_tell": 3}, "mean_difference": -18.2, "mean_absolute_difference_as_percent_of_the_mean_size": 132.7, "mean_absolute_difference_in_changes_between_members_as_percent_of_their_mean_size": null}, "LDA against r²SCAN+rVV10": {"on_each_member's_sign": {"agree": 3, "disagree": 0}, "on_each_pair's_order": {"agree": 0, "disagree": 0, "too_close_to_tell": 3}, "mean_difference": -5.58, "mean_absolute_difference_as_percent_of_the_mean_size": 40.7, "mean_absolute_difference_in_changes_between_members_as_percent_of_their_mean_size": null}, "RPBE against r²SCAN+rVV10": {"on_each_member's_sign": {"agree": 3, "disagree": 0}, "on_each_pair's_order": {"agree": 0, "disagree": 0, "too_close_to_tell": 3}, "mean_difference": -60.1, "mean_absolute_difference_as_percent_of_the_mean_size": 438.4, "mean_absolute_difference_in_changes_between_members_as_percent_of_their_mean_size": null}}}]}